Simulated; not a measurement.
{"interface": "coincidence interface of Rh(111) with Al-terminated α-Al2O3(0001)", "series": ["Clean interfaces of Rh(111) with liners and caps", "Clean interfaces of conductors with Al-terminated α-Al2O3(0001)"], "method": "Plane-wave PAW r²SCAN, at 0 K, with a smooth cutoff centred on 540 eV. The cell is a slab of 164 atoms and 75 Å², with one interface, a dipole correction and 10 Å of vacuum (13 Å in its single points). Its outer faces are bare and free, since a second interface, or a face of the oxide that is held as cut, trades charge with the first across so thin an oxide. The wire, Rh, has its own lattice, and its partner is strained to fit. All atoms were relaxed with 3×3 k-points in the plane and 0.25 eV of Gaussian smearing. The works are from single points with 5×5 k-points and 0.2 eV, extrapolated to no smearing, each with a search for lower electronic states, magnetic ones included. A parted cell has 13 Å of vacuum at its cut and 10 Å between its outer faces, and was shaken and relaxed, with one atom of each slab held. No reconstruction of a bare face was searched for. r²SCAN+rVV10, PBEsol and RPBE are single points on those structures, scaled to their own volumes of Rh.", "search": "The learned potentials PET-MAD-XS and PET-MAD proposed forms of a slab, in four independent searches. They made 112 relaxations and 192 short anneals, over translations of one crystal and over the number of Rh atoms at the interface. DFT's low forms then had 60 anneals of 20 or 40 ps on another learned potential. Those forms include 5 from our other searches of this interface, which had the oxide's back face held as cut, or a thicker oxide. The orientation and the partner's termination were chosen, and not searched. The interface was kept sharp, so mixing and reaction weren't tried. r²SCAN relaxed 28 of the forms. The lowest (on the finer mesh, where several were close), or a more symmetric one within 0.03 eV of it, was given the wire's other layers, shaken and relaxed again. So were 3 rivals, and the choice was made again among those.", "known_errors": "The wire's thickness wasn't tested. A real liner is often amorphous, off its formula or mixed with the wire, and a small cell has no widely spaced misfit dislocations.", "lab_check": "This sort missed its lab check, of works of adhesion. Differences between pairs were off by 1.35 J/m², or 143% of their measured size. Ours was the weakest of the one to three interfaces that we calculated for a pair. Those are at 0 K, and their bare faces can be far more reactive than real ones, while most measurements were made hot.", "doubts": ["Some of these results are doubtful; see the notes after them."], "works": {"about": "The work of adhesion parts the two materials, and leaves a perfect face of Rh. It's also the work of separation. The last work parts the wire itself, and leaves its 12 nearest atoms in the cell on the partner, in the nearest minimum.", "work_of_adhesion_J_m2": {"r²SCAN": 1.43, "r²SCAN+rVV10": 1.95, "PBEsol": 1.45, "RPBE": 0.71}, "work_of_parting_within_the_wire_J_m2": {"r²SCAN": 4.58, "r²SCAN+rVV10": 5.29, "PBEsol": 5.27, "RPBE": 3.85}, "weaker_cut_by_the_works_of_separation_and_of_parting": {"between the materials": ["r²SCAN", "r²SCAN+rVV10", "PBEsol", "RPBE"]}}, "r²SCAN": {"surface_cells_of_wire_and_partner": [3, 1], "angle_between_their_shortest_lattice_vectors_deg": 30.0, "wire_strain_percent": 0, "partner_principal_strains_percent": [-2.2, -2.2], "wire_thickness_A": 13.1, "partner_thickness_A": 7.3, "wire_atoms_in_a_full_layer": 12, "wire_atoms_added_at_the_interface": 0, "wires_outer_layers": [{"atoms": 12, "spacing_from_the_partners_first_layer_A": 1.95}], "pairs_across_the_interface": {"Rh-Al": {"shortest_A": 2.54, "within_3.16_A": {"pairs_per_nm2": 16.0, "mean_A": 2.54}}, "Rh-O": {"shortest_A": 2.46, "within_2.5_A": {"pairs_per_nm2": 16.0, "mean_A": 2.46}}}, "thicknesses": "They're between each material's outermost atoms.", "layers": {"the wire's first layer": {"Rh": {"atoms": 12, "hirshfeld_moment_muB": 0.01, "range_of_heights_A": 0.0}}, "the partner's first layer": {"Al": {"atoms": 4, "hirshfeld_moment_muB": 0.0, "range_of_heights_A": 0.0}}, "the wire's middle": {"Rh": {"atoms": 12, "hirshfeld_moment_muB": -0.03}}, "the partner's middle": {"Al": {"atoms": 8, "hirshfeld_moment_muB": 0.0}, "O": {"atoms": 24, "hirshfeld_moment_muB": 0.0}}}, "work_functions_of_the_bare_faces_eV": {"wire": 5.13}, "sum_of_the_sizes_of_the_atoms_moments_muB": {"joined, with its bare outer faces": 4.2, "parted between the materials": 9.5, "parted within the wire": 27.0}, "with_more_or_fewer_of_the_wires_atoms": {"about": "These are on the relaxations' mesh, with atoms taken from or given to bulk Rh. The search's slabs have only about 8 Å of the wire, with a free face, and could slide and rebuild.", "lowest_slab_found_by_atoms_added_eV": {"-1": 1.07, "0": 0.0, "+1": 2.02, "+3": 1.24, "+4": 0.93}, "the_likeliest_of_those_with_the_whole_wire_eV": {"-1": 1.06, "0": 0.0, "+4": 0.95}}}, "structure": {"about": "The slab's repeat, relaxed in r²SCAN, in Å. The interface is at z = 16.16, with the wire below it, and x is the wire's [-101].", "cell": [[4.031, 2.327, 0.0], [-4.031, 2.327, 0.0], [0.0, 0.0, 32.313]], "atoms": ["Rh -2.690 1.553 2.087", "Rh -0.003 1.553 2.087", "Rh 2.684 1.553 2.087", "Rh -1.346 0.777 4.239", "Rh 1.340 0.777 4.239", "Rh -0.003 3.105 4.239", "Rh 1.341 2.329 6.414", "Rh -1.347 2.329 6.415", "Rh 4.028 2.329 6.417", "Rh -2.690 1.553 8.619", "Rh -0.003 1.553 8.619", "Rh 2.684 1.553 8.619", "Rh -1.346 0.777 10.823", "Rh 1.340 0.776 10.823", "Rh -0.004 3.106 10.823", "Rh 1.341 2.329 12.978", "Rh -1.347 2.329 12.986", "Rh 4.028 2.329 13.025", "Rh 1.406 3.840 15.180", "Rh -0.001 1.630 15.180", "Rh 2.616 1.516 15.180", "Al 4.028 2.329 17.133", "O 1.403 3.802 17.641", "O 0.034 1.646 17.641", "O 2.585 1.538 17.641", "Al -1.347 2.329 18.563", "Al 1.341 2.329 18.821", "O -1.352 0.880 19.811", "O -0.089 3.049 19.811", "O -2.599 3.057 19.811", "Al 4.028 2.329 20.692", "Al -1.347 2.329 21.133", "O -0.004 1.454 22.021", "O 2.770 1.602 22.021", "O -2.776 1.603 22.021", "Al 1.341 2.329 23.030", "Al 4.028 2.329 23.285", "O 1.266 0.864 24.199", "O 2.646 2.996 24.199", "O 0.110 3.125 24.199", "Al -1.347 2.329 24.407"]}, "notes_on_the_results": {"doubts": ["For the cell that is parted in the wire the DFT code warned of unconfirmed_state (in PBEsol)."]}, "run_times": ["r²SCAN relaxation of a bulk crystal, in the DFT code, 2 runs (4 to 30 atoms): 9 to 15 s each on 8 vCPUs (AMD EPYC).", "search for the interface's forms with the learned potentials PET-MAD-XS and PET-MAD, 4 runs (128 atoms): 532 to 1,107 s each on 16 vCPUs (AMD EPYC, Intel Xeon).", "r²SCAN relaxation, in the DFT code, 26 runs (127 to 168 atoms): 44 to 644 s each on 32 vCPUs (AMD EPYC, Intel Xeon).", "anneals by molecular dynamics, and relaxations with a learned potential, and not DFT, 9 runs (127 to 132 atoms): 189 to 809 s each on one shared H100.", "r²SCAN relaxation, in the DFT code, 9 runs (127 to 164 atoms): 12 to 176 s each on one H100.", "r²SCAN single point, in the DFT code, 5 runs (128 to 164 atoms): 9 to 264 s each on one H100.", "r²SCAN single point, in the DFT code, 2 runs (128 to 164 atoms): 26 to 2,336 s each on 32 vCPUs (Intel Xeon).", "r²SCAN+rVV10 relaxation of a bulk crystal, in the DFT code (4 atoms): 11 s on 8 vCPUs (AMD EPYC).", "r²SCAN+rVV10 single point, in the DFT code, 2 runs (164 atoms): 90 to 234 s each on one H100.", "PBEsol relaxation of a bulk crystal, in the DFT code (4 atoms): 10 s on 8 vCPUs (AMD EPYC).", "PBEsol single point, in the DFT code, 2 runs (164 atoms): 25 to 164 s each on one H100.", "RPBE relaxation of a bulk crystal, in the DFT code (4 atoms): 10 s on 8 vCPUs (AMD EPYC).", "RPBE single point, in the DFT code, 2 runs (164 atoms): 416 to 495 s each on 32 vCPUs (Intel Xeon).", "r²SCAN+rVV10 single point, in the DFT code (164 atoms): 1,268 s on 32 vCPUs (AMD EPYC).", "PBEsol single point, in the DFT code (164 atoms): 439 s on 32 vCPUs (Intel Xeon).", "r²SCAN single point, in the DFT code, in which at least one calculation stopped for want of memory: 6,342 s on 32 vCPUs (Intel Xeon).", "r²SCAN single point, in the DFT code (164 atoms): 10,633 s on 60 vCPUs (Intel Xeon).", "RPBE single point, in the DFT code (164 atoms): 183 s on one H100."]}